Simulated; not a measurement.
{"material": "Fm-3m PtIn₂(110) on P4₂/nmc HfO₂(100)", "family": "metals on semiconductors and insulators", "design": {"substrate": "HfO2 P4_2/nmc", "film": "PtIn2", "fit": 1}, "method": "One abrupt interface between two stoichiometric slabs in vacuum, at 0 K, with the film strained to the substrate. Indices are on the axes of each space group's standard setting. Each crystal was relaxed beforehand in r²SCAN+rVV10 in VASP. The learned potential PET-MAD ranked its faces and endings, and with D3 chose the arrangement, and but for magnetic metals and some other magnets set the film's thinning and inner displacements and each slab's far face, which DFT holds as they are. r²SCAN+rVV10 in our DFT code (PAW, 480 eV, dipole correction) relaxed up to 6 Å on each side of the interface, and the same atoms of each slab alone, for up to three pairs of endings. The values are those of the pair with the highest work of separation less the cost of its two cuts, which is the potential's less what the bare slabs gain in DFT. Band edges are those of the unstrained bulk crystals in HSE06, plus any spin–orbit shift from r²SCAN in VASP, lined up by the atoms' potentials in each slab's middle, and followed to the interface along any field there.", "check_against_measurements": {"summary": "The barriers were compared with published measurements on 249 pairs, whatever face was measured and with a pair's two barriers related by its measured gap, and were 0.45 eV off for electrons and 0.53 for holes (root mean square), with the largest misses on wide gaps. Their differences between two substrates under one metal beat predicting none, though for electrons only narrowly without the gaps of over 5 eV, but those between two metals on one substrate didn't: they were 0.44 eV off against 0.38, though 70% of those measured at 0.2 eV or more had the right sign. The works were compared with those of 62 pairs, mostly from liquid drops on ceramics or glass and then raised by 28% (the median by which the solid metals' calculated surface energies exceed their liquids' measured surface tensions), and were 0.76 J/m² too high on average, most of all on nitrides, SiC and diamond, and their differences were worse than predicting none (1.04 against 0.54 J/m²). The dipole is unchecked. Where two metals' barriers were calculated to differ by 0.65 eV or more, the measured difference was typically a third of that, so a ranking of metals is the calculation's, and may not hold in real contacts. The 25 electron barriers that were calculated at 0.6 eV or less, with 1.5 eV or more for holes, were 0.5 eV too low on average. About a fifth of the library was added after this comparison: most of its magnets, ordered alloys and semimetals, every crystal of over 24 atoms, and those with Pr, Nd or a noble gas. Eleven electron barriers with those metals, seven of them Cr's, were then 0.77 eV off, or 0.43 without Cr on BN, which was 2.2 eV too low. Three more were stopped unfinished.", "properties": {"electron barrier": {"bar": "missed, with an error in a change of substrate of 0.63 eV, against a bar of 0.40 and 1.31 for predicting no change", "least_change_taken_as_resolved": "0.65 eV"}, "hole barrier": {"bar": "missed, with an error in a change of substrate of 0.80 eV, against a bar of 0.40 and 1.71 for predicting no change", "least_change_taken_as_resolved": "0.8 eV"}}, "failed": {"a barrier's change between two metals on one substrate": "an error of 0.44 eV, against a bar of 0.40 and 0.38 for predicting no change", "work of separation": "an error in a change of 1.04 J/m², against a bar of 0.45 and 0.54 for predicting no change"}}, "known_limit": "Against measurements of liquid metals on crystals with a gap, this method's works of separation did worse than predicting no change. They are those of ideal, clean faces, and can be many times the measured ones, above all on diamond, SiC and nitrides.", "warnings": ["Nothing tests how far the two crystals would react in time, or whether this interface could be grown. Other faces, endings or oxygen contents can give very different values."], "substrate": {"formula": "HfO2", "space_group": "P4_2/nmc", "lattice_lengths_A": [3.564, 3.564, 5.152], "face": "(100)", "cells_in_the_ending": 1, "outer_planes_before_relaxing": "HfO₂, HfO₂ at 1.8 Å", "on_the_relaxed_bare_face": "each element's outermost atom lies at a depth of 0.0 Å for O and 0.3 Å for Hf", "hse06_gap_eV": 6.3, "r2scan_rvv10_gap_without_spin_orbit_coupling_eV": 5.16, "spin_orbit_coupling_included": true, "bare_ionisation_energy_eV": 7.18, "bare_electron_affinity_eV": 0.88}, "film": {"formula": "PtIn2", "space_group": "Fm-3m", "lattice_lengths_A": [6.387, 6.387, 6.387], "face": "(110)", "cells_in_the_ending": 1, "outer_planes_before_relaxing": "PtIn₂, PtIn₂ at 2.3 Å", "on_the_relaxed_bare_face": "each element's outermost atom lies at a depth of 0.0 Å for In and 0.2 Å for Pt", "note": "The lattice lengths are the unstrained crystal's, and the bare levels the strained film's.", "bare_work_function_eV": 4.48}, "fit": "2 cells of PtIn₂(110) on 3 of HfO₂(100), with [001] along [011], in 55.1 Å² and 135 atoms; the film is strained by −1.2% and −3.3% in the plane and +2.7% along its normal", "values": {"electron_barrier_eV": 2.92, "hole_barrier_eV": 3.38, "work_of_separation_J_per_m2": 0.83, "shortest_distance_across_A": 2.24, "interface_dipole_eV": 0.68}, "standard_errors": {}, "definitions": {"electron_barrier_eV": "The substrate's conduction edge less the Fermi level.", "hole_barrier_eV": "The Fermi level less the substrate's valence edge.", "work_of_separation_J_per_m2": "The energy to part the interface into two relaxed slabs, with the film still strained.", "shortest_distance_across_A": "The shortest distance between an atom of the substrate and one of the film.", "interface_dipole_eV": "How far joining raises the film's levels against the substrate's, from where a common vacuum level puts them."}, "search": ["the learned potential PET-MAD, with D3's dispersion, relaxed 32 placings, and has a work of separation of 0.88 J/m² for this one", "HfO₂ ends, before relaxing and in one cell of its face, in HfO₂, HfO₂ at 1.8 Å", "PtIn₂ ends, before relaxing and in one cell of its face, in PtIn₂, PtIn₂ at 2.3 Å"], "other_endings": [], "bonding": "shortest distance across 2.24 Å (In–O, the film's atom first); contacts within 1.17 times their covalent radii and 0.7 Å of both atoms' shortest: In–O 3.6 per nm² at 2.24–2.32 Å, Pt–Hf 3.6 per nm² at 3.12–3.28 Å, In–Hf 3.6 per nm² at 3.22–3.24 Å", "structure": {"cell_A": [[3.564, 5.152, 0.0], [-7.128, 5.152, 0.0], [0.0, 0.0, 46.08]], "symbols": "Hf O O Hf O O Hf O O Hf O O Hf O O Hf O O Hf O O Hf O O Hf O O Hf O O Hf O O Hf O O Hf O O Hf O O Hf O O Hf O O Hf O O Hf O O Hf O O Hf O O Hf O O Hf O O Hf O O Hf O O Hf O O Hf O O Hf O O Hf O O Hf O O Hf O O Hf O O Hf O O Hf O O Pt In In Pt In In Pt In In Pt In In Pt In In Pt In In Pt In In Pt In In Pt In In Pt In In Pt In In Pt In In", "substrate_atoms": 99, "positions_from_the_learned_potential_A": [[-3.56, 7.2, 7.27], [-1.78, 6.06, 6.93], [-1.78, 8.49, 7.0], [-1.78, 4.68, 8.54], [-3.56, 5.85, 8.78], [-3.57, 8.47, 8.83], [-3.56, 7.67, 10.76], [-1.78, 6.72, 10.75], [-5.35, 4.14, 10.6], [-1.78, 5.15, 12.44], [-3.56, 6.19, 12.44], [-3.56, 8.77, 12.44], [-3.56, 7.73, 14.22], [-1.78, 6.69, 14.22], [-5.35, 4.11, 14.22], [-1.78, 5.15, 16.0], [-3.56, 6.19, 16.0], [-3.56, 8.77, 16.0], [-3.56, 7.73, 17.78], [-1.78, 6.69, 17.78], [-5.35, 4.11, 17.78], [-1.78, 5.15, 19.57], [-3.56, 6.19, 19.57], [-3.56, 8.77, 19.57], [-3.57, 7.71, 21.27], [-1.8, 6.69, 21.32], [-5.39, 4.12, 21.38], [-1.76, 4.88, 23.31], [-3.52, 5.98, 23.29], [-3.63, 8.58, 23.17], [-3.55, 7.36, 24.82], [-1.69, 6.25, 25.1], [-1.79, 8.7, 24.92], [-0.0, 2.05, 7.27], [-5.35, 6.06, 6.93], [1.78, 3.34, 7.0], [-5.35, 4.68, 8.54], [0.0, 0.69, 8.78], [-0.0, 3.31, 8.83], [0.0, 2.52, 10.76], [-5.35, 6.72, 10.75], [1.78, 4.14, 10.6], [-5.35, 5.15, 12.44], [0.0, 1.04, 12.44], [0.0, 3.61, 12.44], [0.0, 2.58, 14.22], [-5.35, 6.69, 14.22], [1.78, 4.11, 14.22], [-5.35, 5.15, 16.0], [0.0, 1.04, 16.0], [0.0, 3.61, 16.0], [0.0, 2.58, 17.78], [-5.35, 6.69, 17.78], [1.78, 4.11, 17.78], [-5.35, 5.15, 19.57], [0.0, 1.04, 19.57], [0.0, 3.61, 19.57], [0.01, 2.53, 21.27], [-5.33, 6.69, 21.35], [1.78, 4.14, 21.38], [-5.37, 4.86, 23.34], [-0.05, 0.83, 23.16], [0.08, 3.44, 23.18], [-0.07, 2.22, 24.76], [-5.4, 6.29, 24.92], [1.88, 3.63, 25.12], [-0.0, 7.2, 7.27], [1.78, 6.06, 6.93], [-1.78, 3.34, 7.0], [1.78, 4.68, 8.54], [0.0, 5.85, 8.78], [-3.57, 3.31, 8.83], [0.0, 7.67, 10.76], [-1.78, 1.57, 10.75], [-1.78, 4.14, 10.6], [1.78, 5.15, 12.44], [-0.0, 6.19, 12.44], [-3.56, 3.61, 12.44], [-3.56, 2.58, 14.22], [-1.78, 1.54, 14.22], [-1.78, 4.11, 14.22], [1.78, 5.15, 16.0], [-0.0, 6.19, 16.0], [-3.56, 3.61, 16.0], [-3.56, 2.58, 17.78], [-1.78, 1.54, 17.78], [-1.78, 4.11, 17.78], [1.78, 5.15, 19.57], [-0.0, 6.19, 19.57], [-3.56, 3.61, 19.57], [-0.01, 7.66, 21.25], [-1.78, 1.58, 21.26], [-1.72, 4.13, 21.39], [1.79, 4.82, 23.39], [0.0, 6.01, 23.16], [-3.57, 3.47, 23.08], [0.03, 7.44, 24.7], [1.75, 6.26, 24.98], [-1.8, 3.58, 24.89], [-1.02, 7.32, 38.97], [-1.87, 2.17, 39.15], [-0.17, 4.74, 39.14], [-1.02, 3.45, 36.77], [-1.88, 6.04, 36.74], [-3.73, 3.44, 36.74], [-1.02, 7.32, 34.45], [-1.87, 2.19, 34.45], [-0.17, 4.72, 34.45], [-1.03, 3.44, 32.15], [-1.87, 6.04, 32.15], [-3.74, 3.43, 32.15], [-1.03, 7.31, 29.82], [-1.9, 2.19, 29.86], [-0.18, 4.71, 29.83], [-0.99, 3.43, 27.55], [-1.73, 6.03, 27.39], [-3.73, 3.61, 27.63], [2.55, 4.74, 38.97], [-5.44, 4.75, 39.15], [-3.73, 7.31, 39.14], [-4.59, 6.03, 36.77], [1.69, 3.47, 36.74], [-0.17, 0.87, 36.74], [2.54, 4.74, 34.45], [-5.44, 4.76, 34.45], [-3.74, 7.3, 34.45], [-4.59, 6.03, 32.16], [1.68, 3.48, 32.13], [-0.18, 0.84, 32.13], [2.53, 4.74, 29.79], [-5.41, 4.78, 29.87], [-3.71, 7.34, 29.89], [-4.4, 6.27, 27.57], [1.71, 3.67, 27.36], [0.03, 0.97, 27.74]], "relaxed_positions_A": [[-3.56, 7.2, 7.27], [-1.78, 6.06, 6.93], [-1.78, 8.49, 7.0], [-1.78, 4.68, 8.54], [-3.56, 5.85, 8.78], [-3.57, 8.47, 8.83], [-3.56, 7.67, 10.76], [-1.78, 6.72, 10.75], [-5.35, 4.14, 10.6], [-1.78, 5.15, 12.44], [-3.56, 6.19, 12.44], [-3.56, 8.77, 12.44], [-3.56, 7.73, 14.22], [-1.78, 6.69, 14.22], [-5.35, 4.11, 14.22], [-1.78, 5.15, 16.0], [-3.56, 6.19, 16.0], [-3.56, 8.77, 16.0], [-3.56, 7.73, 17.78], [-1.78, 6.69, 17.78], [-5.35, 4.11, 17.78], [-1.78, 5.15, 19.57], [-3.56, 6.19, 19.57], [-3.56, 8.77, 19.57], [-3.57, 7.71, 21.28], [-1.8, 6.7, 21.29], [-5.41, 4.13, 21.38], [-1.76, 4.86, 23.32], [-3.52, 5.97, 23.25], [-3.63, 8.58, 23.19], [-3.55, 7.32, 24.81], [-1.7, 6.2, 25.08], [-1.8, 8.67, 24.92], [-0.0, 2.05, 7.27], [-5.35, 6.06, 6.93], [1.78, 3.34, 7.0], [-5.35, 4.68, 8.54], [0.0, 0.69, 8.78], [-0.0, 3.31, 8.83], [0.0, 2.52, 10.76], [-5.35, 6.72, 10.75], [1.78, 4.14, 10.6], [-5.35, 5.15, 12.44], [0.0, 1.04, 12.44], [0.0, 3.61, 12.44], [0.0, 2.58, 14.22], [-5.35, 6.69, 14.22], [1.78, 4.11, 14.22], [-5.35, 5.15, 16.0], [0.0, 1.04, 16.0], [0.0, 3.61, 16.0], [0.0, 2.58, 17.78], [-5.35, 6.69, 17.78], [1.78, 4.11, 17.78], [-5.35, 5.15, 19.57], [0.0, 1.04, 19.57], [0.0, 3.61, 19.57], [0.01, 2.53, 21.27], [-5.33, 6.7, 21.31], [1.79, 4.15, 21.38], [-5.37, 4.83, 23.36], [-0.06, 0.84, 23.14], [0.1, 3.44, 23.18], [-0.07, 2.19, 24.75], [-5.4, 6.26, 24.89], [1.85, 3.57, 25.12], [-0.0, 7.2, 7.27], [1.78, 6.06, 6.93], [-1.78, 3.34, 7.0], [1.78, 4.68, 8.54], [0.0, 5.85, 8.78], [-3.57, 3.31, 8.83], [0.0, 7.67, 10.76], [-1.78, 1.57, 10.75], [-1.78, 4.14, 10.6], [1.78, 5.15, 12.44], [0.0, 6.19, 12.44], [-3.56, 3.61, 12.44], [-3.56, 2.58, 14.22], [-1.78, 1.54, 14.22], [-1.78, 4.11, 14.22], [1.78, 5.15, 16.0], [0.0, 6.19, 16.0], [-3.56, 3.61, 16.0], [-3.56, 2.58, 17.78], [-1.78, 1.54, 17.78], [-1.78, 4.11, 17.78], [1.78, 5.15, 19.57], [0.0, 6.19, 19.57], [-3.56, 3.61, 19.57], [-0.01, 7.66, 21.26], [-1.78, 1.59, 21.23], [-1.73, 4.13, 21.39], [1.79, 4.8, 23.41], [0.01, 6.01, 23.14], [-3.6, 3.47, 23.09], [0.03, 7.41, 24.69], [1.76, 6.22, 25.0], [-1.8, 3.53, 24.84], [-0.91, 7.34, 39.06], [-1.76, 2.19, 39.24], [-0.05, 4.76, 39.23], [-0.91, 3.48, 36.86], [-1.77, 6.06, 36.83], [-3.62, 3.46, 36.84], [-0.91, 7.34, 34.54], [-1.76, 2.21, 34.54], [-0.06, 4.74, 34.54], [-0.93, 3.46, 32.23], [-1.76, 6.07, 32.22], [-3.65, 3.44, 32.21], [-0.93, 7.34, 29.87], [-1.78, 2.22, 29.94], [-0.07, 4.74, 29.92], [-0.83, 3.44, 27.68], [-1.63, 6.03, 27.4], [-3.62, 3.57, 27.62], [2.66, 4.76, 39.06], [-5.33, 4.77, 39.24], [-3.62, 7.34, 39.23], [-4.47, 6.05, 36.86], [1.8, 3.49, 36.83], [-0.05, 0.89, 36.84], [2.66, 4.76, 34.54], [-5.32, 4.78, 34.54], [-3.62, 7.32, 34.54], [-4.49, 6.05, 32.22], [1.79, 3.51, 32.22], [-0.08, 0.86, 32.2], [2.64, 4.77, 29.87], [-5.29, 4.81, 29.91], [-3.61, 7.35, 29.94], [-4.3, 6.24, 27.64], [1.86, 3.66, 27.36], [0.1, 0.92, 27.73]], "largest_force_eV_per_A": 0.043}, "run_times": ["structure search with the learned potential PET-MAD and D3 (135 atoms): 236 s on 16 vCPUs (AMD EPYC).", "r²SCAN+rVV10 potentials and edges of a bulk crystal in our DFT code (6 atoms): 4 s on 16 vCPUs (AMD EPYC).", "HSE06 band edges of a bulk crystal in our DFT code (6 atoms): 7 s on 16 vCPUs (AMD EPYC).", "r²SCAN+rVV10 relaxation of a slab in our DFT code, 3 runs (36 to 135 atoms): 40 to 794 s each on 16 vCPUs (AMD EPYC, Intel Xeon).", "r²SCAN+rVV10 single point of a slab in our DFT code, 3 runs (36 to 135 atoms): 36 to 424 s each on 16 vCPUs (AMD EPYC, Intel Xeon)."]}